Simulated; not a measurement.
{"property": "segregation of a dopant, solute or vacancy to a planar fault", "host": "NiAl", "host_structure": "B2", "fault": "antiphase boundary on (1 1 0), with a shift of 1/2[1 -1 1]", "guest": "Pd on a site of Ni", "series": ["Guests on sites of Ni at the antiphase boundary on (1 1 0), with a shift of 1/2[1 -1 1] in B2 NiAl"], "definition": "A segregation energy is that of the cell with the guest at a site, less that with it at the reference, 11.2 Å from the fault's middle. A negative one means that the fault binds the guest. As the clean fault relaxed, its two sides moved 0.8 Å sideways from the ideal structure's.", "method": "r²SCAN, with plane waves and PAW, in a fixed periodic cell of 144 sites, in which the faults lie 24 Å apart and the guest 8.1 Å from its images. The learned potential PET-MAD, which knows no charge, relaxed 15 starts, with the guest or its neighbours pushed off each site. r²SCAN relaxed every atom, from each ideal site, keeping each start's symmetry. The plane waves faded out smoothly about a cutoff of 480 eV, with Gaussian smearing of 0.2 eV, and energies are taken to zero width. It was relaxed on 3×3×1 k-points, and its energy is on 9×8×2. The DFT code's search for lower electronic states ran on each final structure, on the coarser mesh, and included magnetic ones. PBEsol and RPBE repeated the main sites as single points on r²SCAN's structures, at 360 and 360 eV. The structures were scaled by 0.999 for PBEsol and 1.018 for RPBE, which brings the pure host to that functional's own volume. There is no spin–orbit coupling, and no vibration or temperature. Neighbours are listed out to 3.03 Å, or to 1.22 times the nearest one's distance if that is more.", "known_errors": "These segregation energies haven't been checked against measurements. Wider or longer cells, or denser k-meshes, moved the energies of ten substitutional solutes in nonmagnetic elemental metals by 0.005 eV (5%) on average, and at most by 0.02. Larger cells weren't tried in compounds. A search with three times the starts and no symmetry changed one of 13 cases drawn at random, none of them an interstitial, by over 0.01 eV. That was Ni in TiN, by 0.06, which can leave its site in several directions. A metal's expansion is an estimate, corrected by the finer mesh's stress and a guessed stiffness, and can differ by 0.05 Å from its relaxed structure's.", "segregation_energy_on_the_site_nearest_the_fault's_middle_eV": {"r2SCAN": -0.191, "PBEsol": -0.177, "RPBE": -0.159}, "agreement": "The methods agree on the sign. They span 0.032, or 18% of their mean size.", "sites": [{"height_ang": -1.04, "segregation_energy_eV": {"r2SCAN": -0.191, "PBEsol": -0.177, "RPBE": -0.159}, "r2SCAN": {"without_the_guest": {"neighbours_ang": "2 Al at 2.468, 2 Al at 2.477, 2 Al at 2.484, 1 Al at 2.497, 2 Ni at 2.673, 4 Ni at 2.864", "bader_charge_e": -1.8}, "neighbours_ang": "3 Al at 2.532, 2 Al at 2.538, 2 Al at 2.552, 2 Ni at 2.729, 2 Ni at 2.870, 1 Ni at 2.884, 1 Ni at 2.897", "move_off_the_site_ang": 0.02, "bader_charge_e": -2.16, "segregation_on_the_coarser_mesh_eV": -0.183}}, {"height_ang": -3.07, "segregation_energy_eV": {"r2SCAN": 0.029, "PBEsol": 0.025, "RPBE": 0.023}, "r2SCAN": {"without_the_guest": {"neighbours_ang": "2 Al at 2.449, 6 Al at 2.480, 1 Ni at 2.835, 4 Ni at 2.864, 1 Ni at 2.874", "bader_charge_e": -2.0}, "neighbours_ang": "2 Al at 2.524, 4 Al at 2.542, 2 Al at 2.549, 1 Ni at 2.842, 3 Ni at 2.867, 2 Ni at 2.878", "move_off_the_site_ang": 0.01, "bader_charge_e": -2.37, "segregation_on_the_coarser_mesh_eV": 0.037}}, {"height_ang": -5.08, "segregation_energy_eV": {"r2SCAN": -0.007}, "r2SCAN": {"without_the_guest": {"neighbours_ang": "2 Al at 2.476, 6 Al at 2.484, 1 Ni at 2.835, 2 Ni at 2.864, 3 Ni at 2.874", "bader_charge_e": -1.92}, "neighbours_ang": "2 Al at 2.540, 3 Al at 2.549, 3 Al at 2.553, 1 Ni at 2.848, 2 Ni at 2.864, 1 Ni at 2.879, 2 Ni at 2.885", "move_off_the_site_ang": 0.01, "bader_charge_e": -2.3, "segregation_on_the_coarser_mesh_eV": -0.004}}, {"height_ang": -9.14, "segregation_energy_eV": {"r2SCAN": -0.004}, "r2SCAN": {"without_the_guest": {"neighbours_ang": "8 Al at 2.481, 1 Ni at 2.856, 5 Ni at 2.864", "bader_charge_e": -1.93}, "neighbours_ang": "4 Al at 2.543, 4 Al at 2.552, 3 Ni at 2.865, 3 Ni at 2.874", "move_off_the_site_ang": 0.0, "bader_charge_e": -2.31, "segregation_on_the_coarser_mesh_eV": -0.005}}, {"height_ang": -11.16, "role": "the reference", "stands_at_eV": 0.0, "r2SCAN": {"without_the_guest": {"neighbours_ang": "8 Al at 2.480, 6 Ni at 2.864", "bader_charge_e": -1.94}, "neighbours_ang": "4 Al at 2.544, 4 Al at 2.550, 2 Ni at 2.865, 3 Ni at 2.875, 1 Ni at 2.877", "move_off_the_site_ang": 0.0, "bader_charge_e": -2.32}}], "relaxation_volume_at_the_reference_from_the_cell's_pressure_r2SCAN_ang3": 5.4, "clean_fault_r2SCAN": {"energy_mJ_per_m2": 550, "expansion_along_the_normal_ang": 0.09, "volume_for_each_site_ang3": 11.79}, "perfect_crystal_r2SCAN": {"space_group": "Pm-3m (221)", "unstrained_cell_to_which_the_indices_refer": {"a_ang": 2.864, "b_ang": 2.864, "c_ang": 2.864, "alpha": 90.0, "beta": 90.0, "gamma": 90.0}, "bulk_modulus_at_fixed_shape_and_sites_GPa": 176}, "structures_r2SCAN": {"about": "The atoms are those nearest the guest, in Å from it, with z along the fault's normal.", "cell_ang": [[0.0, 8.1, 0.0], [-8.592, 0.0, 0.0], [-1.432, -2.842, 24.389]], "at_a_height_of_-1.04_ang": ["Pd 0.000 0.000 0.000", "Al 1.470 -2.060 -0.048", "Al -1.472 -2.060 -0.048", "Al 0.001 1.267 2.194", "Al 1.462 0.016 -2.074", "Al -1.463 0.016 -2.074", "Al 1.466 2.088 -0.055", "Al -1.467 2.088 -0.055", "Ni 1.475 -0.790 2.156", "Ni -1.474 -0.790 2.156", "Ni -2.869 0.009 -0.025", "Ni 2.869 0.009 -0.024", "Ni -0.001 -2.026 -2.052", "Ni -0.001 2.051 -2.046", "Al 0.001 -2.793 2.150", "Al -2.859 1.247 2.149", "Al 2.861 1.247 2.149", "Ni 0.000 -4.040 -0.020", "Ni 2.868 -2.011 -2.047", "Ni -2.869 -2.011 -2.047", "Ni -0.001 0.042 -4.064", "Ni 2.869 2.045 -2.050", "Ni -2.871 2.045 -2.050", "Ni -1.433 3.290 2.113", "Ni 1.434 3.290 2.112", "Al 0.001 -0.779 4.129", "Al -2.878 -2.809 2.155", "Al 2.880 -2.808 2.155", "Ni 1.442 1.245 4.149", "Ni -1.440 1.245 4.149"], "at_the_reference": ["Pd 0.000 0.000 0.000", "Al -1.469 -2.076 -0.001", "Al -1.469 2.076 -0.002", "Al 1.470 -2.076 -0.001", "Al 1.470 2.076 -0.002", "Al 1.469 -0.001 2.083", "Al -1.469 -0.001 2.083", "Al -1.469 0.001 -2.086", "Al 1.469 0.001 -2.086", "Ni -2.864 0.001 0.001", "Ni 2.865 0.000 0.002", "Ni 0.000 2.027 2.035", "Ni 0.000 -2.032 2.035", "Ni 0.001 -2.028 -2.038", "Ni 0.000 2.030 -2.039", "Ni 0.000 -4.050 0.001", "Ni 2.870 2.025 2.034", "Ni -2.870 2.025 2.034", "Ni 0.000 0.005 4.061", "Ni -2.869 -2.030 2.035", "Ni 2.870 -2.030 2.035", "Ni -2.869 2.028 -2.039", "Ni -2.869 -2.027 -2.039", "Ni 2.870 2.028 -2.039", "Ni 2.870 -2.027 -2.039", "Ni 0.000 0.003 -4.070"]}, "run_times": ["r²SCAN relaxation of the perfect crystal, in the DFT code (2 atoms): 16 s on 8 vCPUs (AMD EPYC).", "a search of a boundary's structures on the learned potential PET-MAD (24 atoms): 40 s on 16 vCPUs (AMD EPYC).", "r²SCAN relaxation of a fault, with single points of it and of the perfect crystal, in the DFT code (24 atoms): 543 s on 16 vCPUs (AMD EPYC).", "a search of a guest's sites and forms on the learned potential PET-MAD (144 atoms): 54 s on 16 vCPUs (AMD EPYC).", "r²SCAN runs of the wide cell without a guest, in the DFT code, 2 runs (144 atoms): 380 to 497 s each on 16 vCPUs (AMD EPYC, Intel Xeon).", "r²SCAN relaxation and single point of a guest at one site, in the DFT code, 5 runs (144 atoms): 938 to 2,123 s each on 32 vCPUs (AMD EPYC, Intel Xeon).", "PBEsol search for the perfect crystal's volume, in the DFT code (2 atoms): 5 s on 8 vCPUs (AMD EPYC).", "PBEsol single points on r²SCAN's structures, in the DFT code, 3 runs (144 atoms): 517 to 641 s each on 16 vCPUs (AMD EPYC, Intel Xeon).", "RPBE search for the perfect crystal's volume, in the DFT code (2 atoms): 7 s on 8 vCPUs (AMD EPYC).", "RPBE single points on r²SCAN's structures, in the DFT code, 3 runs (144 atoms): 532 to 1,585 s each on 16 vCPUs (AMD EPYC, Intel Xeon)."]}